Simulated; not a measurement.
{"formula": "CaSn2O5", "space_group": "P-1", "property": "lattice thermal conductivity", "of": {"temperature_K": 300}, "method": {"name": "the phonons' Boltzmann equation with three-phonon, four-phonon and isotope scattering, and wave-like tunnelling between branches, on forces from r²SCAN", "program": "The DFT code, phono3py 4.13 and FourPhonon 1.3, with our own scripts for the force constants", "known_error": "In our test of r²SCAN near 300 K on 44 crystals that are bonded in three dimensions, it lay typically 13% above single crystals' measured values and 50% above polycrystals', and one in ten was off by a factor of 2."}, "notes": ["The crystal is taken as perfectly ordered, and any mixing of its elements on one kind of site, as in a solid solution, would usually lower the conductivity, and greatly if their masses differ widely.", "The conductivity is a mean over directions, for the perfect lattice as it is at 0 K, whether or not that survives to this temperature.", "The force constants were fitted to the forces in 142 randomly displaced supercells, with Born charges found by perturbation theory with r²SCAN.", "The strongest bonds set the cubic forces' share, which says little of a loosely held atom.", "The carriers' medians are weighted by the heat that each mode carries, and that of the free path needn't be the product of the other two. These medians follow whichever modes still carry the heat, so more scattering can raise them.", "Branches are counted from the lowest at each wavevector.", "The phonons' mesh has 441 wavevectors, and a listed mode's share of the heat is that of all its equivalent wavevectors together. The modes nearest Γ also stand for the longer waves that the mesh misses, so their shares, and those of the lowest frequencies, depend on the mesh. The four-phonon rates are sampled at random, so the lifetime and share of a mode that is scattered mostly that way can be far off.", "Tunnelling between branches is in the conductivity, and is left out of the shares of the heat and of the medians.", "An element's sites are numbered in the order in which the structure lists them.", "Wavevectors q are in the reciprocal axes of the conventional cell.", "The values leave out spin–orbit coupling.", "The remaining notes are on the crystal's structure and ground state.", "The gap of an oxide of Zn, Cd, In or tetravalent Sn in r²SCAN is often half the real one."], "caution": "The crystal's structure or ground state is in some doubt; see the notes after the results.", "structure": {"cell": {"a": 5.417, "b": 6.108, "c": 7.461, "alpha": 108.29, "beta": 92.13, "gamma": 114.24}, "sites": [["Ca", "2i", 0.3464, 0.7024, 0.2499], ["Sn", "1a", 0, 0, 0], ["Sn", "1b", 0, 0, 0.5], ["Sn", "2i", 0.3706, 0.7363, 0.7628], ["O", "2i", 0.0256, 0.669, 0.871], ["O", "2i", 0.2032, 0.0309, 0.2626], ["O", "2i", 0.263, 0.8581, 0.5656], ["O", "2i", 0.3036, 0.371, 0.6477], ["O", "2i", 0.407, 0.1786, 0.9767]], "relaxed_in": "r²SCAN", "starting_structure": "a guess, made by putting other elements into another crystal's structure, and relaxing or resizing it with learned potentials"}, "values": {"conductivity_W_per_m_K": 3.6, "conductivity_by_axis_W_per_m_K": {"a": 4.1, "b": 3.1, "c": 3.5}, "principal_conductivities_W_per_m_K": [2.9, 3.7, 4.1], "isotopically_pure_conductivity_W_per_m_K": 3.6, "conductivity_in_100_nm_grains_W_per_m_K": 2.8, "conductivity_by_axis_within_one_100_nm_grain_W_per_m_K": {"a": 3.2, "b": 2.6, "c": 2.5}, "frequency_below_which_heat_is_carried_in_100_nm_grains_cm-1": {"50%": 89, "90%": 290}, "percent_of_heat_by_the_lowest_three_branches_in_100_nm_grains": 52, "lattice_thermal_diffusivity_mm2_per_s": 1.5, "isochoric_heat_capacity_MJ_per_m3_K": 2.44, "heat_carriers": {"median_free_path_nm": 15, "median_speed_km_per_s": 3.0, "median_lifetime_ps": 4.8, "percent_of_heat_capacity_that_carries_half_the_heat": 0.78}, "frequency_below_which_heat_is_carried_cm-1": {"50%": 58, "90%": 246}, "percent_of_heat_by_frequency_cm-1": {"0 to 50": 38, "50 to 100": 28, "100 to 150": 11, "150 to 200": 7, "200 to 250": 6, "250 to 300": 3, "300 to 350": 2, "350 to 400": 1, "over 400": 4}, "percent_of_heat_by_branch": {"1": 17, "2": 31, "3": 16, "4": 5, "5": 4, "6": 2, "7 to 48": 26}, "modes_that_carry_the_most_heat": [{"branch": 2, "at": "q = (0, 0, 1/7)", "equivalent_wavevectors": 2, "frequency_cm-1": 24, "speed_km_per_s": 4.0, "lifetime_ps": 66, "percent_of_heat": 4.8}, {"branch": 3, "at": "q = (0, 0, 1/7)", "equivalent_wavevectors": 2, "frequency_cm-1": 42, "speed_km_per_s": 6.1, "lifetime_ps": 20, "percent_of_heat": 3.5}, {"branch": 3, "at": "q = (1/9, 0, 0)", "equivalent_wavevectors": 2, "frequency_cm-1": 51, "speed_km_per_s": 6.4, "lifetime_ps": 15, "percent_of_heat": 3.1}, {"branch": 2, "at": "q = (1/9, 0, −1/7)", "equivalent_wavevectors": 2, "frequency_cm-1": 35, "speed_km_per_s": 3.8, "lifetime_ps": 32, "percent_of_heat": 2.3}, {"branch": 2, "at": "q = (1/9, −1/7, 1/7)", "equivalent_wavevectors": 2, "frequency_cm-1": 36, "speed_km_per_s": 3.8, "lifetime_ps": 30, "percent_of_heat": 2.2}, {"branch": 2, "at": "q = (1/9, −1/7, 0)", "equivalent_wavevectors": 2, "frequency_cm-1": 27, "speed_km_per_s": 3.2, "lifetime_ps": 32, "percent_of_heat": 1.8}, {"branch": 3, "at": "q = (1/9, −1/7, 0)", "equivalent_wavevectors": 2, "frequency_cm-1": 57, "speed_km_per_s": 5.8, "lifetime_ps": 9.6, "percent_of_heat": 1.8}, {"branch": 1, "at": "q = (1/9, 0, −1/7)", "equivalent_wavevectors": 2, "frequency_cm-1": 27, "speed_km_per_s": 3.2, "lifetime_ps": 36, "percent_of_heat": 1.8}], "heat_capacity_weighted_anharmonic_linewidth_percent_of_frequency": 2.9, "cubic_forces_at_classical_thermal_displacements_percent_of_harmonic": 15, "four_phonon_percent_of_heat_carrying_phonons_scattering": 20, "tunnelling_percent_of_conductivity": 15}, "ground_state": {"method": "r²SCAN", "program": "dft", "energy_above_hull_meV_per_atom": 68, "magnetic_order": "none"}, "notes_on_the_results": {"notes": ["The direction of the lowest principal value lies 22° from b.", "The conductivity would be 30% higher without four-phonon scattering, and unchanged in the relaxation-time approximation.", "Our own correction for the longest sound waves, which phono3py's mesh samples poorly, gives 13% of the conductivity.", "The grains' walls are taken to scatter every phonon. The conductivity in grains includes 0.53 W/(m K) of tunnelling, which was calculated again with the walls' scattering added to the modes' widths. The values by axis within one grain include tunnelling.", "Tunnelling isn't calculated again for the mean values without four-phonon scattering and with one isotope of each element, but is held at 0.53 W/(m K).", "By the fitted force constants, the lowest optical mode at Γ is 75 cm⁻¹, with 59% of its kinetic energy on Sn (59% on Sn3), 24% on O (13% on O5) and 17% on Ca; and the lowest mode of the waves that double the cell, at q = (0, 1/2, 0), is 47 cm⁻¹, moving the atoms mostly along c, with 67% of its kinetic energy on Sn (34% on Sn3 and 19% on Sn1), 18% on Ca and 15% on O. A mode can be low because its atoms are heavy, so these shares needn't show which atom is held most loosely.", "A separate calculation of its harmonic spectrum, by frozen waves, found no imaginary mode at its own wavevectors.", "The remaining notes are on the crystal's structure and ground state.", "Learned potentials relaxed some other structures of this formula and put them higher, and DFT didn't calculate them, so one may still be lower."]}, "run_times": {"this_property": ["Drawing of randomly displaced supercells: 2 s on 4 vCPUs (Intel Xeon).", "r²SCAN single point, 90 runs: from 7 s (80 atoms, 4 k-points) to 21 s (80 atoms, 9 k-points) on 16 vCPUs (AMD EPYC), summing to 17 min.", "r²SCAN single point, 56 runs: from 12 s (48 atoms, 4 k-points) to 30 s (48 atoms, 2×2×2 k-mesh) on 4 vCPUs (AMD EPYC), summing to 20 min.", "r²SCAN DFPT permittivity and Born charges with their ground state (16 atoms, 80 k-points, further k-points of its own for the field's response): 32 s on 16 vCPUs (AMD EPYC).", "phono3py and FourPhonon, phonon Boltzmann transport with three-phonon scattering and randomly sampled four-phonon processes, after a fit of force constants to given forces (16 atoms, 441 three-phonon q-points): 12 min on 16 vCPUs (AMD EPYC).", "Together these used 9.3 vCPU-hours."]}}